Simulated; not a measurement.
{"property": "local vibrational modes of a defect", "host": "bixbyite Y₂O₃", "formula": "Y2O3", "defect": "N on a site of O paired with a vacancy of Y", "symbol": "N_O–v_Y", "charge": "+4", "space_group_of_the_host": "Ia-3", "series": ["Local modes of N on a site of O paired with another defect, in bixbyite Y₂O₃", "Local modes of N_O–v_Y in bixbyite Y₂O₃, by charge", "Local modes of N_O–v_Y(+4) across hosts"], "method": "Every value is calculated by DFT, and not measured, in the plane-wave PAW program VASP 6.6.1, and is in the meta-GGA r²SCAN unless it's under another method's name. The cell has 80 sites, on the lattice of r²SCAN in our DFT code, with one mean-value k-point, a cutoff of 500 eV and the PAW files N_GW_new, O_GW_new and Y_sv. Its charge has a uniform background, and its forces no correction for that. Each run began with a rough one in PBEsol, from neutral atoms, whose mismatch in charge can set off a BRMIX warning there. The form and spin that it starts from were the lowest at this charge in HSE06, in a search of many sites, shapes and spins in our DFT code, on an earlier build, in which this charge is stable for some Fermi levels. That leaves out states whose carrier spreads into the host's bands. Such a search misses a lower form in about 4% of cases. r²SCAN relaxed that start, and moved the light atom (N#1) by ±0.02 Å along three axes. The other force constants began as the perfect supercell's in r²SCAN, with guessed springs for new bonds. Those that a local mode needs were then calculated, by further moves along it, until at least 95% of it lay along calculated moves. That analysis is by our own code. To compare methods, the screened hybrid HSE06 and the GGAs PBEsol and RPBE were each set to relax the defect in that cell, and to move it there along the highest of those modes, up to three (only the highest of a degenerate set), allowing for a small change in their shape. All keep that one lattice. Each method's own would change its values. There is no dispersion term, spin–orbit coupling, temperature or zero-point expansion of the lattice.", "lab_check": "For modes of heavier atoms, r²SCAN passed a check against 45 measured lines in semiconductors, with none in an oxide. It found no mode for one. Its harmonic values of the rest were 2.0% off on average and 9% at worst, and its changes between defects in one host were 8% off, with the right sign in 269 of the 270 that were over 3%. HSE06 was about 2% off, and PBEsol and RPBE 3 to 4% too low. Over both H and heavier atoms, 45 isotope shifts were 4.6% off. Most of the measured lines were read in abstracts, reviews and tables, and no mode in a gap of the host's bands was among them.", "known_error": "In 95 defects in oxides, nitrides and other crystals with wide gaps, a cell of about twice this size changed local modes by 0.5% on average and 2.6% at most, but for one that relaxed otherwise. A 2×2×2 k-mesh changed those of about 120 defects by 0.2% on average and 3% at most. Harder PAW files at 950 eV changed 115 defects' modes by 0.5% on average and 7% at most. Moving every atom changed three defects' by at most 0.2%. A mode near a band's edge can count as local in one cell and not in another, and one can be missed if it's weakly localised, above all in a gap, or if it lies mostly on a displaced neighbour. Under 1,000 cm⁻¹ HSE06's values, which come from its forces, are now and then rough. ", "definitions": "A local mode here lies outside the perfect crystal's phonon bands (over 1% above their top, or in a gap and 2.5% clear of them), and has at least 30% of its kinetic energy on the light atoms and their neighbours. The defect's other atoms may have modes of their own, which are given apart, and only where they were calculated and lie over 2% above the bands. The point group is that of the atoms within about 3 Å of the defect, to 0.05 Å. Modes that it makes degenerate are given as one, at their mean, since the cell's shape and its k-points can split them, and can lower the point group too. Wavenumbers are harmonic unless they're called anharmonic, and are for each element's commonest isotope. Whether a mode shows in infrared absorption or Raman scattering isn't calculated. A light atom's force constants and own wavenumbers are with every other atom held, along its three principal axes, and aren't lines of a spectrum. Its quartiles are those of the wavenumbers among which its kinetic energy along that axis is shared once all atoms move. Inside the host's bands these are rough, since they rest mostly on the perfect crystal's force constants, and are no sharp lines. A small v is a vacancy.", "notes": ["RPBE has no values, as by our test it relaxed to another structure, or put the unpaired electrons elsewhere."], "structure_in_r²SCAN": {"shape": "One N lies between the sites, with 3 O at 1.24 to 1.27 Å and 2 Y at 2.92 to 2.94 Å. A 6-fold site of Y is empty, 1.16 Å from the N. A 4-fold site of O is empty, 3.14 Å from the N. The two empty sites are 2.28 Å apart. Of the host's other atoms, these have drawn apart: Y–O from 2.27 to 3.08 Å.", "point_group": "C1", "atoms_Å": {"N#1": "0.000 0.000 0.000", "O#2": "0.045 -0.190 1.224", "O#3": "0.214 1.133 -0.504", "O#4": "-0.172 -0.981 -0.782", "Y#5": "1.708 -2.362 0.233", "Y#6": "1.299 0.116 -2.640"}, "largest_force_left_eV/Å": 0.007}, "electrons_in_r²SCAN": {"net_spin_μB": 0, "least_gap_within_one_spin_at_the_k_point_eV": 1.6, "energies_of_other_net_spins_above_it_unrelaxed_eV": {"2 μB": 2.51}}, "top_of_the_host's_phonon_bands_in_r²SCAN": "619 cm⁻¹, from the force constants of a perfect cell of 160 sites. Those lack the long-range field of the longest longitudinal optical waves, which may lie higher, or in a gap. Without that field a gap among the optical bands can also close, and a mode in it then isn't listed.", "local_modes": [{"r²SCAN_wavenumber_cm⁻¹": 1443, "degeneracy": 1, "lies": "133% above the host's phonon bands", "motion": "It mainly stretches O#2–N#1.", "shares_of_its_kinetic_energy": {"N#1": 0.71, "O#2": 0.23, "O#3": 0.05}, "moves_for_a_longest_of_1": {"N#1": "0.00 0.28 -0.96", "O#2": "0.01 -0.08 0.52", "O#3": "-0.02 -0.19 0.15", "O#4": "0.03 0.05 0.14"}, "changes_of_bonds_with_those_moves": {"N#1–O#2": 1.52, "N#1–O#3": -0.87, "N#1–O#4": -0.5, "N#1–Y#5": 0.31, "N#1–Y#6": -0.88}, "direction_of_N#1's_move": "16° from a ⟨100⟩ direction", "isotopes_in_r²SCAN": [{"change": "¹⁵N in place of ¹⁴N at N#1", "wavenumber_cm⁻¹": 1409, "shift_cm⁻¹": -34.2}, {"change": "¹⁸O in place of ¹⁶O at O#2", "wavenumber_cm⁻¹": 1426, "shift_cm⁻¹": -17.3}], "by_method_cm⁻¹": {"r²SCAN": 1443, "HSE06": 1535, "PBEsol": 1437}, "methods'_range_as_%_of_their_mean": 6.7}, {"r²SCAN_wavenumber_cm⁻¹": 1356, "degeneracy": 1, "lies": "119% above the host's phonon bands", "shares_of_its_kinetic_energy": {"N#1": 0.71, "O#4": 0.14, "O#3": 0.13}, "moves_for_a_longest_of_1": {"N#1": "0.16 0.95 0.27", "O#2": "-0.02 -0.09 -0.10", "O#3": "-0.06 -0.39 0.08", "O#4": "-0.08 -0.33 -0.22"}, "changes_of_bonds_with_those_moves": {"N#1–O#2": -0.21, "N#1–O#3": -1.17, "N#1–O#4": 1.33, "N#1–Y#5": 0.66, "N#1–Y#6": 0.13}, "direction_of_N#1's_move": "18° from a ⟨100⟩ direction", "isotopes_in_r²SCAN": [{"change": "¹⁵N in place of ¹⁴N at N#1", "wavenumber_cm⁻¹": 1324, "shift_cm⁻¹": -32.5}], "by_method_cm⁻¹": {"r²SCAN": 1356, "HSE06": 1437, "PBEsol": 1339}, "methods'_range_as_%_of_their_mean": 7.1}, {"r²SCAN_wavenumber_cm⁻¹": 1072, "degeneracy": 1, "lies": "73% above the host's phonon bands", "motion": "It's mostly a motion of other atoms, with under a tenth of its kinetic energy on N#1.", "shares_of_its_kinetic_energy": {"O#4": 0.36, "O#3": 0.34, "O#2": 0.29}, "moves_for_a_longest_of_1": {"N#1": "-0.06 0.03 0.16", "O#2": "0.05 -0.12 0.90", "O#3": "0.16 0.87 -0.39", "O#4": "-0.13 -0.76 -0.64"}, "changes_of_bonds_with_those_moves": {"N#1–O#2": 0.76, "N#1–O#3": 1.01, "N#1–O#4": 1.12, "N#1–Y#6": 0.17}, "by_method_cm⁻¹": {"r²SCAN": 1072, "HSE06": 1137, "PBEsol": 1056}, "methods'_range_as_%_of_their_mean": 7.5}, {"r²SCAN_wavenumber_cm⁻¹": 767, "degeneracy": 1, "lies": "24% above the host's phonon bands", "shares_of_its_kinetic_energy": {"N#1": 0.76, "O#4": 0.08, "O#3": 0.08, "O#2": 0.07}, "moves_for_a_longest_of_1": {"N#1": "-0.98 0.20 0.06", "O#2": "0.27 -0.11 -0.04", "O#3": "0.29 -0.05 -0.06", "O#4": "0.30 0.00 0.09"}, "changes_of_bonds_with_those_moves": {"N#1–Y#5": 0.73, "N#1–Y#6": 0.48}, "direction_of_N#1's_move": "12° from a ⟨100⟩ direction", "isotopes_in_r²SCAN": [{"change": "¹⁵N in place of ¹⁴N at N#1", "wavenumber_cm⁻¹": 747, "shift_cm⁻¹": -19.5}]}, {"r²SCAN_wavenumber_cm⁻¹": 729, "degeneracy": 1, "lies": "18% above the host's phonon bands", "motion": "It's mostly a motion of other atoms, with under a tenth of its kinetic energy on N#1.", "shares_of_its_kinetic_energy": {"O#4": 0.39, "O#3": 0.29, "O#2": 0.24, "N#1": 0.07}, "moves_for_a_longest_of_1": {"N#1": "-0.09 -0.25 0.37", "O#2": "0.15 0.34 0.69", "O#3": "-0.16 -0.80 -0.28", "O#4": "0.08 0.65 -0.75"}, "changes_of_bonds_with_those_moves": {"N#1–O#2": 0.23, "N#1–O#3": -0.24, "N#1–Y#5": -0.18, "N#1–Y#6": 0.39}, "isotopes_in_r²SCAN": [{"change": "¹⁵N in place of ¹⁴N at N#1", "wavenumber_cm⁻¹": 727, "shift_cm⁻¹": -1.9}]}, {"r²SCAN_wavenumber_cm⁻¹": 711, "degeneracy": 1, "lies": "15% above the host's phonon bands", "motion": "It's mostly a motion of other atoms, with under a tenth of its kinetic energy on N#1.", "shares_of_its_kinetic_energy": {"O#3": 0.37, "O#2": 0.34, "O#4": 0.22, "N#1": 0.07}, "moves_for_a_longest_of_1": {"N#1": "-0.23 -0.32 -0.24", "O#2": "0.22 0.92 -0.22", "O#3": "0.11 -0.08 0.99", "O#4": "-0.06 -0.56 -0.53"}, "changes_of_bonds_with_those_moves": {"N#1–O#2": -0.14, "N#1–O#3": -0.23, "N#1–O#4": 0.34, "N#1–Y#5": -0.11, "N#1–Y#6": -0.11}, "isotopes_in_r²SCAN": [{"change": "¹⁵N in place of ¹⁴N at N#1", "wavenumber_cm⁻¹": 709, "shift_cm⁻¹": -1.8}]}], "light_atoms_in_r²SCAN": [{"atom": "N#1", "neighbours_Å": {"O#2": 1.24, "O#3": 1.258, "O#4": 1.266, "Y#5": 2.924, "Y#6": 2.944}, "principal_axes": [{"axis": "-0.01 -0.33 0.94", "force_constant_eV/Å²": 78.4, "own_wavenumber_cm⁻¹": 1234, "quartiles_cm⁻¹": [730, 1440, 1440]}, {"axis": "0.15 0.93 0.33", "force_constant_eV/Å²": 69.7, "own_wavenumber_cm⁻¹": 1163, "quartiles_cm⁻¹": [710, 1360, 1360]}, {"axis": "0.99 -0.15 -0.04", "force_constant_eV/Å²": 23.8, "own_wavenumber_cm⁻¹": 680, "quartiles_cm⁻¹": [770, 770, 770]}]}], "bonds_by_method_Å": {"mean from N#1 to O#2, O#3 and O#4": {"r²SCAN": 1.255, "HSE06": 1.243, "PBEsol": 1.26}}, "host_crystal": {"primitive_cell_Å": ["5.3045 5.3045 5.3045", "5.3045 -5.3045 -5.3045", "-5.3045 5.3045 -5.3045"], "supercell_matrices": {"80 sites": [[1, 0, 1], [0, 1, 1], [-1, -1, 0]]}}, "run_times": ["r²SCAN relaxation, force constants and local modes, in VASP, in the small cell (79 atoms): 4,642 s on 16 vCPUs (AMD EPYC).", "HSE06 relaxation and displacements, in VASP, in the small cell (79 atoms): 6,240 s on 32 vCPUs (Intel Xeon).", "PBEsol relaxation and displacements, in VASP, in the small cell (79 atoms): 1,269 s on 16 vCPUs (AMD EPYC).", "RPBE relaxation and displacements, in VASP, in the small cell (79 atoms): 1,116 s on 16 vCPUs (Intel Xeon).", "r²SCAN single point at another spin, in VASP, in the small cell (79 atoms): 475 s on 16 vCPUs (Intel Xeon)."]}